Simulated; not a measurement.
{"step": "NH2NH* → NH2N* + H*", "face": "Mo(321)", "method": "r²SCAN+rVV10 single points in two plane-wave PAW programs, our DFT code and VASP 6.6.1 (at 600 eV, mostly on its GW or hard potentials, with real-space projectors and from a rough start in RPBE), on a saddle and the minima on its two sides, as rev-vdW-DF2 made them from a learned potential's path. They share the slab of 66 atoms, the k-mesh and the smearing. Both values are without spin, so that they can be compared. rev-vdW-DF2 found no moment at the saddle, though r²SCAN may have a lower, magnetic state. The minima needn't be the lowest states of the reactants and products, and a star marks what is adsorbed. This tests the programs, and says nothing of the functional's own error.", "bonded": {"before": "N to 2 Mo; N to 1 Mo", "top": "N to 3 Mo; H to 1 Mo; N to 1 Mo", "after": "N to 3 Mo; H to 3 Mo; N to 1 Mo"}, "top_above_the_minimum_before_it_eV": {"our DFT code": 0.799, "VASP": 0.796, "difference": "0.003 eV, 0.4% of their mean size"}, "top_above_the_minimum_after_it_eV": {"our DFT code": 0.996, "VASP": 0.995, "difference": "0.001 eV, 0.1% of their mean size"}, "run_times": ["r²SCAN+rVV10 single point on a slab in our DFT code, with a search for lower electronic states, 3 runs (71 atoms): 213 to 254 s each on 16 vCPUs (AMD EPYC)."]}